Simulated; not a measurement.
{"series": "Wet etching by OH⁻, with no further water molecules: SiF₃ bound to SiH₃ through a bridge", "what_changes": "the bridge", "about": "These values are gathered from the members' own records, and the series may have further members that aren't given here. A pair of members is compared in the methods that have both. The methods disagree on it if two put it in opposite orders, each by more than any stated margin, and it's otherwise too close to tell if one is within that margin. Signs are counted likewise. A percentage is null where the mean size is within the margin. Agreement between methods doesn't show that they're right.", "quantities": [{"quantity": "the free-energy barrier at 25 °C, in kJ/mol, as the largest rise from the separate reactants, their complex or an intermediate", "methods_and_checks": ["Each cluster is a free molecule, whose name gives the bond that breaks after a dash, or as atoms 1 and 2 of its SMILES, and one step's rate isn't a film's etch rate. The functionals' values are def2-TZVPD single points by PySCF 2.15.1, in SMD water unless another continuum is named, on B3LYP-D4's structures, which a learned potential proposed, and with B3LYP-D4's vibrations. Any CCSD(T) is Psi4 1.11's DLPNO, with MP2's correction to the basis limit and ωB97M-V's solvation. The separate reactants are the cluster alone, and the etchant with its waters, each at 1 mol/L but for water, which is pure. Every method's barrier is along the path whose top is the lowest found by ωB97M-V, though it may start from a minimum beside that path, and every method's highest free energy is on that same path, which needn't be the lowest by the other methods. These calculations missed their check against measurements. ωB97M-V's barriers are 13 kJ/mol (17%) off on average for molecules in water, and order 49 of 53 clearly different pairs rightly, but its differences are about as far off as the measured ones are large. Against films' etch rates it's 27 kJ/mol (30%) off for Si, Ge and their compounds, and 44 (54%) too low for metals' oxides. It orders only 24 of 35 clear pairs of films rightly, and wrongly makes nitride faster than silica in dilute HF, and Ge slower than Si in H₂O₂.", "The continuum alone hydrates a small ion too weakly, so with few waters the separate reactants lie too high, by tens of kJ/mol where there are none, and the levels above them are too low. The barrier can still be much higher, with so little water to carry a proton or hydrate the group that leaves.", "Water's own path also runs in such a bath, so a barrier above water's doesn't mean that this etchant slows the step."], "members": [{"member": "SiF₃–OSiH₃", "note": "Associative.", "ωB97M-V": 92.7, "PBE0-D3(BJ)": 87.6, "r²SCAN-D4": 85.0, "LC-ωPBE-D3(BJ)": 97.8, "CCSD(T)": 90.9, "ωB97M-V in C-PCM": 94.2}, {"member": "SiF₃–NHSiH₃", "note": "Associative.", "ωB97M-V": 117.7, "PBE0-D3(BJ)": 107.0, "r²SCAN-D4": 104.5, "LC-ωPBE-D3(BJ)": 115.8, "CCSD(T)": 119.2, "ωB97M-V in C-PCM": 121.8}, {"member": "SiF₃–N(SiH₃)₂", "note": "Associative.", "ωB97M-V": 100.1, "PBE0-D3(BJ)": 91.6, "r²SCAN-D4": 86.9, "LC-ωPBE-D3(BJ)": 106.7, "CCSD(T)": 94.7, "ωB97M-V in C-PCM": 96.1}], "agreement": {"margin": 4.0, "all methods": {"on_each_member's_sign": {"agree": 3, "disagree": 0}, "on_each_pair's_order": {"agree": 2, "disagree": 0, "too_close_to_tell": 1}}, "PBE0-D3(BJ) against ωB97M-V": {"on_each_member's_sign": {"agree": 3, "disagree": 0}, "on_each_pair's_order": {"agree": 2, "disagree": 0, "too_close_to_tell": 1}, "mean_difference": -8.1, "mean_absolute_difference_as_percent_of_the_mean_size": 7.8, "mean_absolute_difference_in_changes_between_members_as_percent_of_their_mean_size": 22.4}, "r²SCAN-D4 against ωB97M-V": {"on_each_member's_sign": {"agree": 3, "disagree": 0}, "on_each_pair's_order": {"agree": 2, "disagree": 0, "too_close_to_tell": 1}, "mean_difference": -11.4, "mean_absolute_difference_as_percent_of_the_mean_size": 11.0, "mean_absolute_difference_in_changes_between_members_as_percent_of_their_mean_size": 22.0}, "LC-ωPBE-D3(BJ) against ωB97M-V": {"on_each_member's_sign": {"agree": 3, "disagree": 0}, "on_each_pair's_order": {"agree": 3, "disagree": 0}, "mean_difference": 3.27, "mean_absolute_difference_as_percent_of_the_mean_size": 4.4, "mean_absolute_difference_in_changes_between_members_as_percent_of_their_mean_size": 34.0}, "CCSD(T) against ωB97M-V": {"on_each_member's_sign": {"agree": 3, "disagree": 0}, "on_each_pair's_order": {"agree": 2, "disagree": 0, "too_close_to_tell": 1}, "mean_difference": -1.9, "mean_absolute_difference_as_percent_of_the_mean_size": 2.8, "mean_absolute_difference_in_changes_between_members_as_percent_of_their_mean_size": 27.6}, "ωB97M-V in C-PCM against ωB97M-V": {"on_each_member's_sign": {"agree": 3, "disagree": 0}, "on_each_pair's_order": {"agree": 2, "disagree": 0, "too_close_to_tell": 1}, "mean_difference": 0.533, "mean_absolute_difference_as_percent_of_the_mean_size": 3.1, "mean_absolute_difference_in_changes_between_members_as_percent_of_their_mean_size": 32.4}}}, {"quantity": "the path's highest free energy above the separate reactants at 25 °C, in kJ/mol", "methods_and_checks": ["Each cluster is a free molecule, whose name gives the bond that breaks after a dash, or as atoms 1 and 2 of its SMILES, and one step's rate isn't a film's etch rate. The functionals' values are def2-TZVPD single points by PySCF 2.15.1, in SMD water unless another continuum is named, on B3LYP-D4's structures, which a learned potential proposed, and with B3LYP-D4's vibrations. Any CCSD(T) is Psi4 1.11's DLPNO, with MP2's correction to the basis limit and ωB97M-V's solvation. The separate reactants are the cluster alone, and the etchant with its waters, each at 1 mol/L but for water, which is pure. Every method's barrier is along the path whose top is the lowest found by ωB97M-V, though it may start from a minimum beside that path, and every method's highest free energy is on that same path, which needn't be the lowest by the other methods. These calculations missed their check against measurements. ωB97M-V's barriers are 13 kJ/mol (17%) off on average for molecules in water, and order 49 of 53 clearly different pairs rightly, but its differences are about as far off as the measured ones are large. Against films' etch rates it's 27 kJ/mol (30%) off for Si, Ge and their compounds, and 44 (54%) too low for metals' oxides. It orders only 24 of 35 clear pairs of films rightly, and wrongly makes nitride faster than silica in dilute HF, and Ge slower than Si in H₂O₂.", "The continuum alone hydrates a small ion too weakly, so with few waters the separate reactants lie too high, by tens of kJ/mol where there are none, and the levels above them are too low. The barrier can still be much higher, with so little water to carry a proton or hydrate the group that leaves.", "Water's own path also runs in such a bath, so a barrier above water's doesn't mean that this etchant slows the step."], "members": [{"member": "SiF₃–OSiH₃", "ωB97M-V": 17.8, "PBE0-D3(BJ)": 20.7, "r²SCAN-D4": 14.8, "LC-ωPBE-D3(BJ)": 22.5, "CCSD(T)": 20.6, "ωB97M-V in C-PCM": 17.0}, {"member": "SiF₃–NHSiH₃", "ωB97M-V": 7.8, "PBE0-D3(BJ)": 7.0, "r²SCAN-D4": 1.2, "LC-ωPBE-D3(BJ)": 12.7, "CCSD(T)": 10.9, "ωB97M-V in C-PCM": -10.6}, {"member": "SiF₃–N(SiH₃)₂", "ωB97M-V": 23.6, "PBE0-D3(BJ)": 27.0, "r²SCAN-D4": 20.8, "LC-ωPBE-D3(BJ)": 28.4, "CCSD(T)": 27.4, "ωB97M-V in C-PCM": 23.4}], "agreement": {"margin": 4.0, "all methods": {"on_each_member's_sign": {"agree": 2, "disagree": 1}, "on_each_pair's_order": {"agree": 3, "disagree": 0}}, "PBE0-D3(BJ) against ωB97M-V": {"on_each_member's_sign": {"agree": 3, "disagree": 0}, "on_each_pair's_order": {"agree": 3, "disagree": 0}, "mean_difference": 1.83, "mean_absolute_difference_as_percent_of_the_mean_size": 14.4, "mean_absolute_difference_in_changes_between_members_as_percent_of_their_mean_size": 26.6}, "r²SCAN-D4 against ωB97M-V": {"on_each_member's_sign": {"agree": 2, "disagree": 0, "too_close_to_tell": 1}, "on_each_pair's_order": {"agree": 3, "disagree": 0}, "mean_difference": -4.13, "mean_absolute_difference_as_percent_of_the_mean_size": 25.2, "mean_absolute_difference_in_changes_between_members_as_percent_of_their_mean_size": 24.1}, "LC-ωPBE-D3(BJ) against ωB97M-V": {"on_each_member's_sign": {"agree": 3, "disagree": 0}, "on_each_pair's_order": {"agree": 3, "disagree": 0}, "mean_difference": 4.8, "mean_absolute_difference_as_percent_of_the_mean_size": 29.3, "mean_absolute_difference_in_changes_between_members_as_percent_of_their_mean_size": 1.3}, "CCSD(T) against ωB97M-V": {"on_each_member's_sign": {"agree": 3, "disagree": 0}, "on_each_pair's_order": {"agree": 3, "disagree": 0}, "mean_difference": 3.23, "mean_absolute_difference_as_percent_of_the_mean_size": 19.7, "mean_absolute_difference_in_changes_between_members_as_percent_of_their_mean_size": 6.3}, "ωB97M-V in C-PCM against ωB97M-V": {"on_each_member's_sign": {"agree": 2, "disagree": 1}, "on_each_pair's_order": {"agree": 3, "disagree": 0}, "mean_difference": -6.47, "mean_absolute_difference_as_percent_of_the_mean_size": 39.4, "mean_absolute_difference_in_changes_between_members_as_percent_of_their_mean_size": 115.2}}}]}